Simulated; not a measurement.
{"property": "nucleation of a metal on a surface: a small cluster, flat against heaped", "metal": "Nb", "atoms": 4, "substrate": "bare cubic TaN(100), distorted", "series": ["Nb clusters on bare cubic TaN(100), distorted, by the number of atoms", "Clusters of 4 atoms on bare cubic TaN(100), distorted, by the metal", "Clusters of 4 Nb atoms, by the substrate"], "slab": "The slab was cut from the bulk crystal, with 3 atomic layers. The lowest is held at the bulk's places. Its cell has 96 atoms. Real cubic TaN has vacancies. This perfect, thin slab distorts, which in r²SCAN+rVV10 lifts one top N in four and lowers the energy by about 0.17 eV for each top Ta. That pattern is this cell's, not a measured one, and another functional or an adsorbate can change it. ", "method": "Plane-wave PAW DFT, with a dipole correction, a 3×3 k-mesh and 0.15 eV of Gaussian smearing, from which the energies are extrapolated to none. PBEsol (cutoff 510 eV) chose the structures. r²SCAN+rVV10 (510 eV) and RPBE (510 eV) relaxed those again wherever they give a value, with no wider search. All are on r²SCAN+rVV10's lattice. In the DFT code each final energy had a search for lower electronic states with collinear spins, which doesn't try every magnetic order. There is no spin–orbit, zero-point or thermal term, and no vibrations were calculated. The free atom is in each method's lowest state, which needn't be the real atom's.", "search": "The learned potentials PET-MAD-S v1.6.0 and PET-OMat-S v1.0.0 (with D3) and a third one relaxed 450 random, grown and altered starts, and any that split or came within 4.3 Å of its periodic image was dropped. PBEsol at 450 eV on a 2×2 k-mesh shifted off Γ began to relax 22 of their low structures, and went on with 7, of which 3 had the full settings. A potential also chose some of the relaxations' steps, but every structure here ends on DFT's own forces (at most 0.06 eV/Å, or 0.08 in the other relaxed methods).", "definitions": "A cluster is heaped if an atom sits on top of others, or stands over 1.2 Å above one and clearly further from the slab, so an upright one counts. Any other is called flat, and can be tilted, puckered or even three-dimensional. Either may be a saddle. One under which a bond of the slab has parted counts apart, as reacted. Reactions, alloying and defects weren't searched for. But for their difference, the energies are of the lower of flat and heaped, and a positive binding is a gain.", "known_errors": "This method missed our own marks against measurements. In r²SCAN+rVV10, dimers' binding on metals had a median error of 47% (0.09 eV; always guessing the measured median gives 34%), too strong in 6 of 14, with the right sign in 10 of 11 changes over 0.1 eV. Lone atoms' binding, nearly all on metals, had a median error of 26% (0.53 eV; always guessing the measured median gives 15%), too strong in 21 of 26, with the right sign in 48 of 62 changes over 0.1 eV. Whether the flat cluster of six is the lower gave the observed wetting in 50 of 59 pairs, and wrongly said 'wets' in 9 and 'does not wet' in 0, while guessing that metals alone are wetted gets 50. No nitride, silica or passivated face was among these. A search of twice the effort from another seed, on 25 random pairs of this sort, ended over 0.1 eV lower for 8 of 129 structures and as much higher for 1 (by at most 1.2 eV, or 11% of that one's binding against free atoms). It found 6 forms that the first hadn't, and missed 3. With a denser mesh (and a metal one layer thicker) or a wider sheet, the binding per atom of 12 clusters of four against free atoms moved by at most 0.09 eV (2%). Heaped less flat moved by at most 0.11 eV (10% of its mean size), but for one case whose new search missed the lowest heap, by 2.0 eV.", "doubts": ["Some of these results are doubtful; see the notes after them."], "energies_eV": {"heaped less flat, for the whole cluster (positive if flat is lower)": {"PBEsol": 3.09, "r²SCAN+rVV10": 2.75, "RPBE": 2.38}, "binding per atom, against lone adatoms": {"PBEsol": 1.61, "r²SCAN+rVV10": 1.52, "RPBE": 1.48}, "binding of the last atom, against a lone adatom": {"PBEsol": 2.78, "r²SCAN+rVV10": 2.79, "RPBE": 2.63}, "energy per atom over the bulk metal": {"PBEsol": 1.12, "r²SCAN+rVV10": 1.12, "RPBE": 1.17}, "binding per atom, against free atoms": {"PBEsol": 6.59, "r²SCAN+rVV10": 5.64, "RPBE": 5.21}, "binding against two clusters, of 2 and 2 atoms": {"PBEsol": 2.42, "r²SCAN+rVV10": 2.56, "RPBE": 2.35}}, "agreement_on_the_sign": {"heaped less flat, for the whole cluster (positive if flat is lower)": "all 3 methods agree", "binding per atom, against lone adatoms": "all 3 methods agree"}, "reacted_over_the_lowest_intact_in_PBEsol_eV": -0.34, "structures_in_PBEsol": {"surface_cell_ang": [[12.41, 0.0], [0.0, 12.41]], "flat": {"shape": "planar", "raised_atoms": 0, "distances_between_neighbours_ang": [2.57, 2.59, 2.61, 2.61, 3.15], "each_atom's_nearest_in_the_slab_ang": ["N 2.12", "N 2.03", "N 2.12", "N 2.03"], "heights_over_the_clean_slab's_highest_atom_but_H_ang": [1.81, 1.63, 1.75, 1.64], "largest_move_of_a_slab_atom_but_H_ang": 0.39, "bader_charge_e": 1.07, "atoms'_Hirshfeld_moments_muB": [0.0, 0.0, 0.0, 0.0], "moment_of_the_cell_muB": 0.0, "work_function_eV": 3.47, "binding_within_the_cluster_lifted_off_and_frozen_eV": 13.23, "binding_of_that_frozen_cluster_to_the_slab_eV": 13.12, "distance_to_its_periodic_image_ang": 9.8, "atoms_from_its_middle_ang": ["Nb -1.11 1.10 0.10", "Nb -1.45 -1.46 -0.08", "Nb 1.13 -1.11 0.05", "Nb 1.43 1.48 -0.06"], "nearest_slab_atoms_ang": ["N 1.53 1.63 -2.09", "N -1.62 -1.52 -2.10", "N 1.58 -1.53 -1.98", "N -1.59 1.59 -1.91", "Ta -0.01 0.03 -2.09", "Ta -0.02 -3.16 -2.00", "Ta 3.22 0.08 -2.01", "Ta -0.10 3.26 -2.02", "Ta -3.24 0.10 -2.03", "Ta -3.21 -3.16 -2.08", "Ta 3.20 3.15 -2.07"]}, "heaped": {"shape": "three-dimensional", "raised_atoms": 1, "distances_between_neighbours_ang": [2.54, 2.57, 2.58, 2.6, 2.73, 3.07], "each_atom's_nearest_in_the_slab_ang": ["Ta 4.21", "N 2.19", "N 2.20", "N 2.04"], "heights_over_the_clean_slab's_highest_atom_but_H_ang": [3.87, 1.81, 1.87, 1.65], "largest_move_of_a_slab_atom_but_H_ang": 0.24, "bader_charge_e": 0.91, "atoms'_Hirshfeld_moments_muB": [1.6, 0.1, 0.1, 0.2], "moment_of_the_cell_muB": 2.2, "work_function_eV": 3.6, "binding_within_the_cluster_lifted_off_and_frozen_eV": 15.02, "binding_of_that_frozen_cluster_to_the_slab_eV": 8.24, "distance_to_its_periodic_image_ang": 9.9, "atoms_from_its_middle_ang": ["Nb 0.12 0.12 1.57", "Nb -0.62 1.52 -0.49", "Nb 1.53 -0.66 -0.43", "Nb -1.02 -0.98 -0.65"], "nearest_slab_atoms_ang": ["N -1.10 -1.11 -2.68", "N -1.06 2.09 -2.56", "N 2.16 -1.08 -2.49", "Ta 0.63 0.56 -2.59", "Ta -2.76 0.58 -2.59", "Ta 0.60 -2.70 -2.60", "Ta -2.74 -2.73 -2.68", "Ta 0.60 3.69 -2.67", "Ta 3.64 0.57 -2.68"]}, "reacted": {"shape": "planar", "distances_between_neighbours_ang": [2.57, 2.59, 2.6, 2.61, 3.03], "each_atom's_nearest_in_the_slab_ang": ["N 2.01", "N 2.04", "N 2.11", "N 2.04"], "heights_over_the_clean_slab's_highest_atom_but_H_ang": [2.03, 1.67, 1.74, 1.66], "slab_bonds_parted": {"N–Ta": 2}, "largest_move_of_a_slab_atom_but_H_ang": 1.22, "bader_charge_e": 1.13, "atoms'_Hirshfeld_moments_muB": [0.0, 0.0, 0.0, 0.0], "moment_of_the_cell_muB": 0.0, "work_function_eV": 3.47, "distance_to_its_periodic_image_ang": 9.8, "atoms_from_its_middle_ang": ["Nb -1.06 1.04 0.26", "Nb 1.43 1.52 -0.10", "Nb 1.10 -1.06 -0.03", "Nb -1.47 -1.50 -0.12"], "nearest_slab_atoms_ang": ["N -2.25 2.24 -0.84", "N 1.42 1.77 -2.13", "N -1.72 -1.42 -2.14", "N 1.50 -1.45 -2.07", "Ta -0.08 0.09 -2.22", "Ta -0.09 -3.09 -2.06", "Ta -2.99 0.43 -1.89", "Ta 3.14 0.17 -2.09", "Ta -0.47 2.98 -1.88", "Ta -3.36 -2.99 -2.14", "Ta 3.07 3.29 -2.15"]}}, "lone_adatom": {"binding_against_the_free_atom_eV": {"PBEsol": 4.98, "r²SCAN+rVV10": 4.11, "RPBE": 3.73}, "in_PBEsol": {"each_atom's_nearest_in_the_slab_ang": ["N 1.97"], "heights_over_the_clean_slab's_highest_atom_but_H_ang": [1.52], "largest_move_of_a_slab_atom_but_H_ang": 0.25, "bader_charge_e": 0.3, "atoms'_Hirshfeld_moments_muB": [0.0], "moment_of_the_cell_muB": 0.0, "work_function_eV": 3.21}}, "free_atom's_unpaired_electrons": {"PBEsol": 5.0, "r²SCAN+rVV10": 5.0, "RPBE": 5.0}, "bulk_metal_cohesive_energy_eV": {"PBEsol": 7.7, "r²SCAN+rVV10": 6.76, "RPBE": 6.39}, "clean_slab_in_PBEsol": {"work_function_eV": 3.39}, "other_runs": "Those of the lone adatom, the clean slab and the other references are in this pair's record of two atoms, and each smaller cluster's in its own.", "notes_on_the_results": {"doubts": ["With 1, 3 and 4 Nb a reacted structure lies lower in PBEsol, so the intact ones that the energies use are only metastable.", "The program questioned the state or energy of the free atom in PBEsol (fractionally_occupied_shell).", "The clean slab is magnetic in r²SCAN+rVV10, which may be an artefact, and the energies there include whatever of that magnetism the metal quenches."]}, "run_times": ["relaxations with a learned potential, and not DFT, 5 runs (100 atoms): 1 to 21 s each on one shared H100.", "search for a cluster's structures on the learned potential PET-MAD-S v1.6.0 (100 atoms): 640 s on 8 vCPUs (AMD EPYC).", "search for a cluster's structures on the learned potential PET-OMat-S v1.0.0 (100 atoms): 465 s on 8 vCPUs (AMD EPYC).", "PBEsol points of a first look at a cluster, in the DFT code, 12 runs (100 atoms): 136 to 640 s each on 8 vCPUs (AMD EPYC, AMD EPYC 9755, Intel Xeon).", "PBEsol points of a first look at a cluster (first steps chosen on PET-MAD-S v1.6.0, corrected to them), in the DFT code, 7 runs (100 atoms): 128 to 227 s each on 8 vCPUs (AMD EPYC, AMD EPYC 9755, Intel Xeon).", "PBEsol points of a first look at a cluster (first steps chosen on PET-OMat-S v1.0.0, corrected to them), in the DFT code, 3 runs (100 atoms): 186 to 207 s each on 8 vCPUs (AMD EPYC, AMD EPYC 9755).", "PBEsol points that relax a cluster (first steps chosen on PET-MAD-S v1.6.0, corrected to them), in the DFT code, 3 runs (100 atoms): 422 to 1,245 s each on 8 vCPUs (AMD EPYC, Intel Xeon).", "PBEsol points that relax a cluster (first steps chosen on PET-OMat-S v1.0.0, corrected to them), in the DFT code, 2 runs (100 atoms): 190 to 347 s each on 8 vCPUs (AMD EPYC, Intel Xeon).", "PBEsol points that relax a cluster, in the DFT code, 2 runs (100 atoms): 177 to 259 s each on 8 vCPUs (AMD EPYC).", "PBEsol points that relax a cluster, with the search for lower states, in the DFT code, 3 runs (100 atoms): 674 to 1,099 s each on 32 vCPUs (AMD EPYC, Intel Xeon).", "PBEsol points that relax a cluster, with the search for lower states (first steps chosen on PET-OMat-S v1.0.0, corrected to them), in the DFT code (100 atoms): 6,617 s on 32 vCPUs (Intel Xeon).", "r²SCAN+rVV10 points that relax a cluster, with the search for lower states, in the DFT code, 2 runs (100 atoms): 4,457 to 6,675 s each on 32 vCPUs (Intel Xeon).", "RPBE points that relax a cluster, with the search for lower states, in the DFT code (100 atoms): 2,656 s on 32 vCPUs (Intel Xeon).", "PBEsol single points of a cluster lifted off its slab, with the search for lower states, in the DFT code, 2 runs (4 atoms): 36 to 66 s each on 8 vCPUs (AMD EPYC, Intel Xeon).", "r²SCAN+rVV10 points that relax a cluster, with the search for lower states (first steps chosen on PET-OMat-S v1.0.0, corrected to them), in the DFT code (100 atoms): 8,161 s on 32 vCPUs (Intel Xeon).", "RPBE points that relax a cluster, with the search for lower states (first steps chosen on PET-OMat-S v1.0.0, corrected to them), in the DFT code (100 atoms): 1,689 s on 32 vCPUs (AMD EPYC)."]}